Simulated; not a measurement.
{"formula": "AgTa3S6", "space_group": "P6_3/mcm", "property": "orbital make-up of the electronic states", "method": {"name": "r²SCAN, with Löwdin's projections of the states", "program": "our DFT code", "known_error": "In our tests on 61 crystals, our DFT code and VASP agreed within 0.05 eV on a centre and 1 point on a share nine times in ten, but another choice of orbitals often changes a share by 10 to 60% of itself, and typically moves a centre by 0.1 eV, or by 0.3 for an early metal's d and 0.7 for a metal's p."}, "notes": ["Our DFT code projects the states on free atoms' orbitals, made orthogonal by Löwdin's method, and our own script averages over energy, so counts and shares are approximate.", "A shell's centre is the mean energy of the middle 80% of its filled states, over all its element's atoms, and its marks are the means around their 10% and 90% points. Its count includes its share of the bonds, so a formally empty shell has one too.", "Energies are from the Fermi level, and states are counted down to −12 eV, or −17 for Ta 5d and S 3p. A shell may have gaps between its marks, so its centre is a mean and needn't be a level. Weight in a distant band can pull a mark far out, and the centre too.", "Densities of states are of both spins, and are converged to about 5%, except beside narrow peaks and in dips. Those at the Fermi level are averaged over about 0.1 eV, so beside a steep edge they take in its tail.", "The rest of the states lies in shells that aren't named, such as most elements' outer s, or in no orbital, as between the atoms. Most metals' empty p shells aren't projected on, so their neighbours' counts and shares take in part of that weight.", "These states are calculated without spin–orbit coupling, which would split Ta 5d."], "structure": {"cell": {"a": 5.819, "c": 13.523}, "sites": [["Ag", "2b", 0, 0, 0], ["Ta", "2a", 0, 0, 0.25], ["Ta", "4c", "1/3", "2/3", 0.25], ["S", "12k", 0.3379, 0, 0.1361]], "relaxed_in": "r²SCAN", "starting_structure": "a guess, made by putting other elements into another crystal's structure, and relaxing or resizing it with learned potentials"}, "values": {"filled_shells": {"Ag 4d": {"electrons_per_atom": 9.8, "centre_eV": -3.75, "lower_mark_eV": -5.3, "upper_mark_eV": -2.0}, "Ta 5d": {"electrons_per_atom": 3.9, "centre_eV": null, "lower_mark_eV": null, "upper_mark_eV": -0.3}, "S 3p": {"electrons_per_atom": 4.5, "centre_eV": -3.74, "lower_mark_eV": -5.9, "upper_mark_eV": -1.6}}, "states_at_the_fermi_level_per_eV_per_atom": 0.46, "mean_states_per_eV_per_atom_in_ranges_from_the_fermi_level": {"−1.5 to 0 eV": 0.39, "−0.3 to 0 eV": 0.66, "0 to 0.3 eV": 0.34, "0 to 1.5 eV": 0.13}, "shares_at_the_fermi_level_percent": {"Ta 5d": 72, "S 3p": 19, "Ag 4d": 3, "the rest": 6}, "states_at_the_fermi_level_per_eV_per_atom_of_its_element": {"Ag 4d": 0.15, "Ta 5d": 1.1, "S 3p": 0.14}}, "ground_state": {"method": "r²SCAN", "program": "our DFT code", "energy_above_hull_meV_per_atom": 8, "magnetic_order": "none"}, "notes_on_the_results": {"notes": ["Part of Ta 5d lies far down, among the s bands, which pull its lower mark down to −9.8 eV, and can pull its centre too, which comes out at −3.33 eV, so neither is given as a value.", "Within 1.5 eV of the Fermi level the density of states, per eV and atom and averaged over about 0.1 eV, is highest (0.81) at −0.30 eV. It stays above half of that from −0.53 to +0.08 eV. Within 1.5 eV of the Fermi level it is lowest (0.000) at the upper end of that range."]}, "run_times": {"this_property": ["Our DFT code, r²SCAN single point with density of states (20 atoms, 147 k-points, 845-point k-mesh for the density of states): 23 s on 16 vCPUs (AMD EPYC)."]}}